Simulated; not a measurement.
{"formula": "K6EuBr8", "space_group": "Fm-3m", "property": "orbital make-up of the electronic states", "method": {"name": "r²SCAN+rVV10, with Löwdin's projections of the states", "program": "our DFT code", "known_error": "In our tests on 61 crystals, our DFT code and VASP agreed within 0.05 eV on a centre and 1 point on a share nine times in ten, but another choice of orbitals often changes a share by 10 to 60% of itself, and typically moves a centre by 0.1 eV, or by 0.3 for an early metal's d and 0.7 for a metal's p."}, "notes": ["Our DFT code projects the states on free atoms' orbitals, made orthogonal by Löwdin's method, and our own script averages over energy, so counts and shares are approximate.", "A shell's centre is the mean energy of the middle 80% of its filled states, over all its element's atoms, and its marks are the means around their 10% and 90% points. Its count includes its share of the bonds, so a formally empty shell has one too.", "Energies are from the valence-band top, and states are counted down to −12 eV, or −17 for K 3p, Eu 5d and Br 4p. A shell may have gaps between its marks, so its centre is a mean and needn't be a level. Weight in a distant band can pull a mark far out, and the centre too.", "The shares of the highest filled and the lowest empty state are means over any states that are degenerate with them. Those within 0.3 eV can differ, since a flatter band nearby can outweigh that state.", "The d shell of Eu is wide enough to take in part of the neighbours' states, so its weight in the filled states can be too high.", "These states are calculated without spin–orbit coupling, which would split Br 4p and Eu 4f.", "The remaining notes are on the crystal's structure and ground state.", "r²SCAN can make the volume of a compound of divalent Eu 5% too small.", "r²SCAN puts europium's filled 4f states too high, so the real gap may be much wider than r²SCAN's.", "r²SCAN+rVV10 can choose the wrong magnetic order, or give one to a crystal that really has none."], "caution": "Some of these results are doubtful; see the notes after them.", "values": {"filled_shells": {"K 3p": {"electrons_per_atom": 6.0, "centre_eV": -15.34, "lower_mark_eV": -15.5, "upper_mark_eV": -15.2}, "Eu 5d": {"electrons_per_atom": 1.2, "centre_eV": null, "lower_mark_eV": null, "upper_mark_eV": -4.5}, "Eu 4f": {"electrons_per_atom": 7.0, "centre_eV": -0.03, "lower_mark_eV": -0.1, "upper_mark_eV": 0.0}, "Br 4p": {"electrons_per_atom": 5.7, "centre_eV": -4.48, "lower_mark_eV": -5.0, "upper_mark_eV": -4.1}}, "shares_within_0.3_eV_of_the_valence_band_top_percent": {"Eu 4f": 99, "Br 4p": 1}, "shares_within_0.3_eV_of_the_conduction_band_bottom_percent": {"Br 4p": 2, "the rest": 98}, "shares_of_the_highest_filled_state_percent": {"Eu 4f": 98, "Br 4p": 1}, "shares_of_the_lowest_empty_state_percent": {"the rest": 100}, "other_spins_edge_below_the_valence_band_top_eV": 3.95, "other_spins_edge_above_the_conduction_band_bottom_eV": 0.06, "top_and_bottom_have_opposite_spins": false}, "structure": {"cell": {"a": 13.056}, "sites": [["K", "24d", 0, 0.25, 0.25], ["Eu", "4a", 0, 0, 0], ["Br", "8c", 0.25, 0.25, 0.25], ["Br", "24e", 0.2312, 0, 0]], "relaxed_in": "r²SCAN+rVV10", "starting_structure": "a guess, made by putting other elements into another crystal's structure, and relaxing or resizing it with learned potentials"}, "ground_state": {"method": "r²SCAN+rVV10", "program": "our DFT code", "energy_above_hull_meV_per_atom": 18, "magnetic_order": "ferromagnetic", "kind_of_order_is_decided_in_this_method": false}, "notes_on_the_results": {"notes": ["Part of Eu 5d lies far down, among the s bands, which pull its lower mark down to −16.8 eV, and can pull its centre too, which comes out at −7.00 eV, so neither is given as a value.", "The highest energy at which K 3p holds most of the states is −15.07 eV, and the next band begins 9.65 eV above that.", "The rest of the states lies in shells that aren't named, such as most elements' outer s, or in no orbital, as between the atoms. At the conduction-band bottom it is so large that the named shells are a poor description. Most metals' empty p shells aren't projected on, so their neighbours' counts and shares take in part of that weight.", "The remaining notes are on the crystal's structure and ground state.", "The magnetic order is undecided, since the lowest states are too close to rank with confidence. The spins lie 9.2 Å or more apart and hardly couple, so they would be paramagnetic at all but the lowest temperatures."]}, "run_times": {"this_property": ["Our DFT code, r²SCAN+rVV10 single point with density of states (15 atoms, 4×4×4 k-mesh, 8×8×8 k-mesh for the density of states, spin-polarised): 30 s on 16 vCPUs (AMD EPYC)."]}}